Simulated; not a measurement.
{"series": "Domain walls in AlP, on its own relaxed lattice", "what_changes": "the wall", "about": "These values are gathered from the members' own records, and the series may have further members that aren't given here. A pair of members is compared in the methods that have both. The methods disagree on it if two put it in opposite orders, each by more than any stated margin, and it's otherwise too close to tell if one is within that margin. Signs are counted likewise. A percentage is null where the mean size is within the margin. Agreement between methods doesn't show that they're right.", "quantities": [{"quantity": "the wall's energy, in mJ/m²", "methods_and_checks": ["Plane-wave PAW DFT at 0 K in the DFT code. r²SCAN+rVV10, r²SCAN and PBEsol each have their own structures, and the LDA and HSE06 are single points on the first's, scaled to their own lattices. No directly measured wall energy was found to check these against."], "members": [{"member": "180° wall on (10-10), the zigzag inversion boundary IDB*", "r²SCAN+rVV10": 212.6, "r²SCAN": 201.2, "PBEsol": 196.2, "LDA": 207.9, "HSE06": 200.6}, {"member": "180° wall on (11-20), the armchair inversion boundary", "r²SCAN+rVV10": 250.6, "r²SCAN": 237.2, "PBEsol": 231.7, "LDA": 244.9, "HSE06": 236.8}, {"member": "180° wall on (21-30), an IDB* with a kink every 2½ cells, whose step moves those kinks", "r²SCAN+rVV10": 244.6, "r²SCAN": 231.6, "PBEsol": 226.2, "LDA": 239.3, "HSE06": 231.1}, {"member": "180° wall on (31-40), an IDB* with a kink every 3½ cells, whose step moves those kinks", "r²SCAN+rVV10": 238.9, "r²SCAN": 226.2, "PBEsol": 220.9, "LDA": 233.7, "HSE06": 225.6}], "agreement": {"margin": 2.0, "all methods": {"on_each_member's_sign": {"agree": 4, "disagree": 0}, "on_each_pair's_order": {"agree": 6, "disagree": 0}}, "r²SCAN against r²SCAN+rVV10": {"on_each_member's_sign": {"agree": 4, "disagree": 0}, "on_each_pair's_order": {"agree": 6, "disagree": 0}, "mean_difference": -12.6, "mean_absolute_difference_as_percent_of_the_mean_size": 5.3, "mean_absolute_difference_in_changes_between_members_as_percent_of_their_mean_size": 5.3}, "PBEsol against r²SCAN+rVV10": {"on_each_member's_sign": {"agree": 4, "disagree": 0}, "on_each_pair's_order": {"agree": 6, "disagree": 0}, "mean_difference": -17.9, "mean_absolute_difference_as_percent_of_the_mean_size": 7.6, "mean_absolute_difference_in_changes_between_members_as_percent_of_their_mean_size": 6.6}, "LDA against r²SCAN+rVV10": {"on_each_member's_sign": {"agree": 4, "disagree": 0}, "on_each_pair's_order": {"agree": 6, "disagree": 0}, "mean_difference": -5.22, "mean_absolute_difference_as_percent_of_the_mean_size": 2.2, "mean_absolute_difference_in_changes_between_members_as_percent_of_their_mean_size": 2.6}, "HSE06 against r²SCAN+rVV10": {"on_each_member's_sign": {"agree": 4, "disagree": 0}, "on_each_pair's_order": {"agree": 6, "disagree": 0}, "mean_difference": -13.1, "mean_absolute_difference_as_percent_of_the_mean_size": 5.6, "mean_absolute_difference_in_changes_between_members_as_percent_of_their_mean_size": 4.7}}}, {"quantity": "the barrier to one step of the whole wall, in mJ/m²", "methods_and_checks": ["Plane-wave PAW DFT at 0 K in the DFT code. r²SCAN+rVV10, r²SCAN and PBEsol each have their own structures, and the LDA and HSE06 are single points on the first's, scaled to their own lattices. These barriers are for a periodic cell, and none has been checked against a measurement. In AlN eight defects' effects on one changed by 100% of their mean size, on average, in a cell of twice the area."], "members": [{"member": "180° wall on (10-10), the zigzag inversion boundary IDB*", "r²SCAN+rVV10": 453.0, "r²SCAN": 453.9, "PBEsol": 415.8, "LDA": 427.6, "HSE06": 451.9}, {"member": "180° wall on (11-20), the armchair inversion boundary", "r²SCAN+rVV10": 250.5, "r²SCAN": 251.9, "PBEsol": 229.8, "LDA": 236.9, "HSE06": 250.9}, {"member": "180° wall on (21-30), an IDB* with a kink every 2½ cells, whose step moves those kinks", "r²SCAN+rVV10": 164.7, "r²SCAN": 165.7, "PBEsol": 151.1, "LDA": 155.7, "HSE06": 164.9}, {"member": "180° wall on (31-40), an IDB* with a kink every 3½ cells, whose step moves those kinks", "r²SCAN+rVV10": 120.9, "r²SCAN": 121.7, "PBEsol": 110.9, "LDA": 114.4, "HSE06": 121.1}], "agreement": {"margin": 2.0, "all methods": {"on_each_member's_sign": {"agree": 4, "disagree": 0}, "on_each_pair's_order": {"agree": 6, "disagree": 0}}, "r²SCAN against r²SCAN+rVV10": {"on_each_member's_sign": {"agree": 4, "disagree": 0}, "on_each_pair's_order": {"agree": 6, "disagree": 0}, "mean_difference": 1.02, "mean_absolute_difference_as_percent_of_the_mean_size": 0.4, "mean_absolute_difference_in_changes_between_members_as_percent_of_their_mean_size": 0.2}, "PBEsol against r²SCAN+rVV10": {"on_each_member's_sign": {"agree": 4, "disagree": 0}, "on_each_pair's_order": {"agree": 6, "disagree": 0}, "mean_difference": -20.4, "mean_absolute_difference_as_percent_of_the_mean_size": 8.2, "mean_absolute_difference_in_changes_between_members_as_percent_of_their_mean_size": 8.2}, "LDA against r²SCAN+rVV10": {"on_each_member's_sign": {"agree": 4, "disagree": 0}, "on_each_pair's_order": {"agree": 6, "disagree": 0}, "mean_difference": -13.6, "mean_absolute_difference_as_percent_of_the_mean_size": 5.5, "mean_absolute_difference_in_changes_between_members_as_percent_of_their_mean_size": 5.7}, "HSE06 against r²SCAN+rVV10": {"on_each_member's_sign": {"agree": 4, "disagree": 0}, "on_each_pair's_order": {"agree": 6, "disagree": 0}, "mean_difference": -0.075, "mean_absolute_difference_as_percent_of_the_mean_size": 0.2, "mean_absolute_difference_in_changes_between_members_as_percent_of_their_mean_size": 0.4}}}]}